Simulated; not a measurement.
{"material": "Fm-3m HgF₂(100) on Fm-3m SrS(100)", "family": "junctions of semiconductors and insulators", "design": {"substrate": "SrS", "film": "HgF2", "fit": 1}, "method": "One abrupt interface between two stoichiometric slabs in vacuum, at 0 K, with the film strained to the substrate. Indices are on the axes of each space group's standard setting. Each crystal was relaxed beforehand in r²SCAN+rVV10 in VASP. The learned potential PET-MAD ranked its faces and endings, and with D3 chose the arrangement, and but for magnetic metals and some other magnets set the film's thinning and inner displacements and each slab's far face, which DFT holds as they are. r²SCAN+rVV10 in our DFT code (PAW, 480 eV, dipole correction) relaxed up to 6 Å on each side of the interface, and the same atoms of each slab alone, for up to three pairs of endings. The values are those of the pair with the highest work of separation less the cost of its two cuts, which is the potential's less what the bare slabs gain in DFT. Band edges are those of the unstrained bulk crystals in HSE06, plus any spin–orbit shift from r²SCAN in VASP, lined up by the atoms' potentials in each slab's middle, and followed to the interface along any field there.", "check_against_measurements": {"summary": "The valence offsets were compared with published measurements on 103 pairs, whatever face was measured, and the conduction offsets on 40, many of them derived from measured gaps. They were 0.91 and 0.93 eV off (root mean square). Half of the valence offsets were within 0.38 eV, but 19 missed by over 1 eV, and the worst by 3.9 eV. Sorted afterwards, those with a face that is said to be made neutral by a partly filled plane, or with a warning of a field, did no better than predicting no change, and those with a gap of over 6 eV were about 1.2 eV off. The work and the dipole are unchecked. About a fifth of the library was added after this comparison: most of its magnets, ordered alloys and semimetals, every crystal of over 24 atoms, and those with Pr, Nd or a noble gas.", "properties": {"valence offset": {"bar": "missed, with a mean error in a change of 0.92 eV, against a bar of 0.35 and 1.76 for predicting no change", "least_change_taken_as_resolved": "0.95 eV"}, "conduction offset": {"bar": "missed, with a mean error in a change of 0.70 eV, against a bar of 0.35 and 1.42 for predicting no change", "least_change_taken_as_resolved": "0.95 eV"}}}, "known_limit": "Our DFT code often warns that a k-mesh, which is shifted off Γ, lacks the crystal's symmetry. For 107 bulk crystals with that warning, the HSE06 gaps were within 0.1 eV of VASP's. Its effect on the slabs is untested.", "warnings": ["Nothing tests how far the two crystals would react in time, or whether this interface could be grown. Other faces, endings or oxygen contents can give very different values."], "caution": "Some of these results are doubtful; see the notes after them.", "substrate": {"formula": "SrS", "space_group": "Fm-3m", "lattice_lengths_A": [6.025, 6.025, 6.025], "face": "(100)", "cells_in_the_ending": 1, "outer_planes_before_relaxing": "SrS, SrS at 3.0 Å", "on_the_relaxed_bare_face": "each element's outermost atom lies at a depth of 0.0 Å for S and 0.0 Å for Sr", "hse06_gap_eV": 3.42, "r2scan_rvv10_gap_without_spin_orbit_coupling_eV": 2.86, "spin_orbit_coupling_included": true, "bare_ionisation_energy_eV": 5.1, "bare_electron_affinity_eV": 1.68}, "film": {"formula": "HgF2", "space_group": "Fm-3m", "lattice_lengths_A": [5.54, 5.54, 5.54], "face": "(100)", "cells_in_the_ending": 1, "outer_planes_before_relaxing": "F, Hg at 1.4 Å, F₂ at 2.8 Å (the cut goes through a plane of F₂, and leaves it partly filled, with F)", "on_the_relaxed_bare_face": "each element's outermost atom lies at a depth of 0.0 Å for F and 1.1 Å for Hg", "note": "The lattice lengths are the unstrained crystal's, and the bare levels the strained film's.", "hse06_gap_eV": 2.48, "r2scan_rvv10_gap_without_spin_orbit_coupling_eV": 1.44, "spin_orbit_coupling_included": true, "bare_ionisation_energy_eV": 9.19, "bare_electron_affinity_eV": 6.7}, "fit": "5 cells of HgF₂(100) on 4 of SrS(100), with [031] along [011], in 72.6 Å² and 168 atoms; the film is strained by −2.7% and −2.7% in the plane and +2.9% along its normal", "values": {"valence_offset_eV": -1.67, "conduction_offset_eV": -2.61, "work_of_separation_J_per_m2": 1.4, "shortest_distance_across_A": 2.31, "interface_dipole_eV": 2.42, "alignment": "staggered (type II), with the lower conduction edge in HgF₂ and the higher valence edge in SrS"}, "standard_errors": {"valence_offset_eV": 0.2, "conduction_offset_eV": 0.2, "interface_dipole_eV": 0.2}, "definitions": {"valence_offset_eV": "The film's valence edge less the substrate's.", "conduction_offset_eV": "The film's conduction edge less the substrate's.", "work_of_separation_J_per_m2": "The energy to part the interface into two relaxed slabs, with the film still strained.", "shortest_distance_across_A": "The shortest distance between an atom of the substrate and one of the film.", "interface_dipole_eV": "How far joining raises the film's levels against the substrate's, from where a common vacuum level puts them.", "standard_errors": "Rough allowances for tied endings, a field in a slab, charge in r²SCAN's bands or a semimetal's gap on the k-mesh. They aren't statistical, and leave out the method's own error."}, "search": ["the learned potential PET-MAD, with D3's dispersion, relaxed 32 placings, and has a work of separation of 1.48 J/m² for this one", "SrS ends, before relaxing and in one cell of its face, in SrS, SrS at 3.0 Å", "HgF₂ ends, before relaxing and in one cell of its face, in F, Hg at 1.4 Å, F₂ at 2.8 Å (the cut goes through a plane of F₂, and leaves it partly filled, with F)"], "other_endings": [], "bonding": "shortest distance across 2.31 Å (F–Sr, the film's atom first); contacts within 1.17 times their covalent radii and 0.7 Å of both atoms' shortest: F–Sr 11.0 per nm² at 2.31–2.63 Å, Hg–S 4.1 per nm² at 2.41–2.46 Å", "structure": {"cell_A": [[8.521, 0.0, 0.0], [0.0, 8.521, 0.0], [0.0, 0.0, 53.76]], "symbols": "Sr S Sr S Sr S Sr S Sr S Sr S Sr S Sr S Sr S Sr S Sr S Sr S Sr S Sr S Sr S Sr S Sr S Sr S Sr S Sr S Sr S Sr S Sr S Sr S F Hg F F Hg F F Hg F F Hg F F Hg F F Hg F F Hg F F Hg F F Hg F F Hg F F Hg F F Hg F F Hg F F Hg F F Hg F F Hg F F Hg F F Hg F F Hg F F Hg F F Hg F F Hg F F Hg F F Hg F F Hg F F Hg F F Hg F F Hg F F Hg F F Hg F F Hg F F Hg F F Hg F F Hg F F Hg F F Hg F F Hg F F Hg F F Hg F F Hg F", "substrate_atoms": 48, "positions_from_the_learned_potential_A": [[2.13, 2.13, 7.32], [0.0, 4.26, 7.27], [0.0, 0.0, 10.26], [2.13, 2.13, 10.27], [2.13, 2.13, 13.28], [0.0, 0.0, 13.28], [0.0, 0.0, 16.29], [2.13, 2.13, 16.29], [2.12, 2.12, 19.19], [8.48, 8.5, 19.29], [0.08, 0.08, 22.45], [2.23, 2.0, 21.88], [2.13, 6.39, 7.32], [0.0, 0.0, 7.27], [0.0, 4.26, 10.26], [2.13, 6.39, 10.27], [2.13, 6.39, 13.28], [-0.0, 4.26, 13.28], [-0.0, 4.26, 16.29], [2.13, 6.39, 16.29], [2.12, 6.39, 19.35], [8.51, 4.27, 19.3], [0.28, 4.0, 22.78], [2.16, 6.4, 22.36], [6.39, 2.13, 7.32], [4.26, 4.26, 7.27], [4.27, 0.0, 10.26], [6.39, 2.13, 10.27], [6.39, 2.13, 13.28], [4.26, -0.0, 13.28], [4.26, -0.0, 16.29], [6.39, 2.13, 16.29], [6.39, 2.14, 19.37], [4.3, 8.49, 19.27], [4.18, 0.04, 22.44], [6.3, 2.12, 22.45], [6.39, 6.39, 7.32], [4.26, 0.0, 7.27], [4.27, 4.26, 10.26], [6.39, 6.39, 10.27], [6.39, 6.39, 13.28], [4.26, 4.26, 13.28], [4.26, 4.26, 16.29], [6.39, 6.39, 16.29], [6.4, 6.37, 19.41], [4.28, 4.28, 19.26], [4.1, 4.16, 22.4], [6.28, 6.43, 22.5], [5.35, 3.04, 46.49], [6.19, 1.32, 45.4], [7.91, 2.15, 44.06], [5.35, 3.0, 43.82], [7.06, 3.86, 42.52], [5.35, 3.01, 41.09], [7.91, 2.16, 41.09], [6.2, 1.3, 39.66], [7.91, 2.16, 38.24], [5.35, 3.01, 38.24], [7.05, 3.86, 36.81], [5.35, 3.01, 35.39], [7.91, 2.16, 35.39], [6.2, 1.3, 33.96], [7.91, 2.16, 32.54], [5.35, 3.01, 32.54], [7.05, 3.86, 31.11], [5.34, 3.04, 29.64], [7.88, 2.18, 29.64], [6.11, 1.28, 28.28], [7.78, 2.23, 26.85], [5.25, 2.98, 26.79], [6.54, 2.67, 24.89], [0.28, 1.78, 24.16], [7.06, 8.15, 46.49], [7.9, 6.43, 45.4], [1.09, 7.26, 44.06], [7.05, 8.11, 43.82], [0.24, 0.45, 42.52], [7.05, 8.12, 41.09], [1.09, 7.27, 41.09], [7.91, 6.42, 39.66], [1.09, 7.27, 38.24], [7.05, 8.12, 38.24], [0.24, 0.45, 36.81], [7.05, 8.12, 35.39], [1.09, 7.27, 35.39], [7.91, 6.42, 33.96], [1.09, 7.27, 32.54], [7.05, 8.12, 32.54], [0.24, 0.45, 31.11], [7.08, 8.16, 29.62], [1.11, 7.25, 29.57], [7.91, 6.44, 28.28], [1.33, 6.89, 26.83], [6.87, 7.96, 26.66], [0.29, 0.33, 25.95], [0.09, 7.3, 24.4], [1.94, 1.33, 46.49], [2.79, 8.14, 45.4], [4.5, 0.45, 44.06], [1.94, 1.29, 43.82], [3.65, 2.15, 42.52], [1.94, 1.3, 41.09], [4.5, 0.45, 41.09], [2.79, 8.12, 39.66], [4.5, 0.45, 38.24], [1.94, 1.3, 38.24], [3.65, 2.16, 36.81], [1.94, 1.3, 35.39], [4.5, 0.45, 35.39], [2.79, 8.12, 33.96], [4.5, 0.45, 32.54], [1.94, 1.3, 32.54], [3.65, 2.16, 31.11], [1.93, 1.26, 29.72], [4.5, 0.42, 29.77], [2.93, 8.03, 28.22], [4.4, 0.58, 26.95], [1.88, 1.34, 27.06], [3.35, 2.39, 25.54], [3.17, 0.4, 24.54], [3.65, 6.44, 46.49], [4.49, 4.73, 45.4], [6.2, 5.56, 44.06], [3.64, 6.41, 43.82], [5.35, 7.27, 42.52], [3.65, 6.42, 41.09], [6.2, 5.56, 41.09], [4.5, 4.71, 39.66], [6.2, 5.56, 38.24], [3.65, 6.42, 38.24], [5.35, 7.27, 36.81], [3.65, 6.42, 35.39], [6.2, 5.56, 35.39], [4.5, 4.71, 33.96], [6.2, 5.56, 32.54], [3.65, 6.42, 32.54], [5.35, 7.27, 31.11], [3.65, 6.38, 29.59], [6.18, 5.58, 29.72], [4.52, 4.75, 28.17], [6.5, 5.35, 26.96], [4.02, 6.4, 26.38], [6.24, 6.31, 24.95], [4.78, 4.3, 24.62], [0.24, 4.74, 46.49], [1.08, 3.03, 45.4], [2.79, 3.85, 44.06], [0.24, 4.7, 43.82], [1.94, 5.56, 42.52], [0.24, 4.71, 41.09], [2.79, 3.86, 41.09], [1.09, 3.01, 39.66], [2.79, 3.86, 38.24], [0.24, 4.71, 38.24], [1.94, 5.56, 36.81], [0.24, 4.71, 35.39], [2.79, 3.86, 35.39], [1.09, 3.01, 33.96], [2.79, 3.86, 32.54], [0.24, 4.71, 32.54], [1.94, 5.56, 31.11], [0.22, 4.74, 29.64], [2.81, 3.89, 29.73], [1.08, 3.05, 28.38], [2.57, 4.03, 26.96], [7.91, 4.52, 24.83], [2.48, 6.26, 24.83], [2.25, 3.92, 24.17]], "relaxed_positions_A": [[2.13, 2.13, 7.32], [0.0, 4.26, 7.27], [0.0, 0.0, 10.26], [2.13, 2.13, 10.27], [2.13, 2.13, 13.28], [0.0, 0.0, 13.28], [0.0, 0.0, 16.29], [2.13, 2.13, 16.29], [2.13, 2.13, 19.19], [8.5, 8.5, 19.32], [0.1, 0.09, 22.4], [2.27, 2.01, 21.92], [2.13, 6.39, 7.32], [0.0, 0.0, 7.27], [0.0, 4.26, 10.26], [2.13, 6.39, 10.27], [2.13, 6.39, 13.28], [0.0, 4.26, 13.28], [0.0, 4.26, 16.29], [2.13, 6.39, 16.29], [2.13, 6.38, 19.3], [8.52, 4.26, 19.36], [0.27, 4.01, 22.78], [2.17, 6.41, 22.38], [6.39, 2.13, 7.32], [4.26, 4.26, 7.27], [4.27, 0.0, 10.26], [6.39, 2.13, 10.27], [6.39, 2.13, 13.28], [4.26, 0.0, 13.28], [4.26, 0.0, 16.29], [6.39, 2.13, 16.29], [6.4, 2.14, 19.31], [4.31, 8.48, 19.31], [4.21, 0.03, 22.4], [6.31, 2.11, 22.49], [6.39, 6.39, 7.32], [4.26, 0.0, 7.27], [4.27, 4.26, 10.26], [6.39, 6.39, 10.27], [6.39, 6.39, 13.28], [4.26, 4.26, 13.28], [4.26, 4.26, 16.29], [6.39, 6.39, 16.29], [6.41, 6.37, 19.33], [4.29, 4.28, 19.29], [4.12, 4.19, 22.36], [6.29, 6.43, 22.48], [5.35, 3.05, 46.44], [6.19, 1.34, 45.35], [7.9, 2.16, 44.01], [5.34, 3.01, 43.77], [7.05, 3.87, 42.47], [5.35, 3.02, 41.04], [7.9, 2.17, 41.04], [6.2, 1.32, 39.61], [7.9, 2.17, 38.19], [5.35, 3.02, 38.19], [7.05, 3.87, 36.76], [5.35, 3.02, 35.34], [7.9, 2.17, 35.34], [6.2, 1.32, 33.92], [7.9, 2.17, 32.49], [5.35, 3.02, 32.49], [7.05, 3.87, 31.07], [5.34, 3.05, 29.62], [7.87, 2.18, 29.62], [6.11, 1.3, 28.23], [7.8, 2.26, 26.84], [5.26, 2.98, 26.76], [6.49, 2.62, 24.88], [0.31, 1.78, 24.14], [7.05, 8.16, 46.44], [7.89, 6.45, 45.35], [1.08, 7.28, 44.01], [7.05, 8.12, 43.77], [0.23, 0.46, 42.47], [7.05, 8.13, 41.04], [1.09, 7.28, 41.04], [7.9, 6.43, 39.61], [1.09, 7.28, 38.19], [7.05, 8.13, 38.19], [0.23, 0.46, 36.76], [7.05, 8.13, 35.34], [1.09, 7.28, 35.34], [7.9, 6.43, 33.92], [1.09, 7.28, 32.49], [7.05, 8.13, 32.49], [0.23, 0.46, 31.07], [7.07, 8.18, 29.63], [1.11, 7.27, 29.58], [7.9, 6.48, 28.25], [1.23, 6.91, 26.84], [6.88, 8.0, 26.72], [0.29, 0.36, 25.91], [0.07, 7.31, 24.39], [1.94, 1.35, 46.44], [2.78, 8.15, 45.35], [4.49, 0.46, 44.01], [1.93, 1.31, 43.77], [3.64, 2.17, 42.47], [1.94, 1.32, 41.04], [4.49, 0.46, 41.04], [2.79, 8.13, 39.61], [4.49, 0.46, 38.19], [1.94, 1.32, 38.19], [3.64, 2.17, 36.76], [1.94, 1.32, 35.34], [4.49, 0.46, 35.34], [2.79, 8.13, 33.92], [4.49, 0.46, 32.49], [1.94, 1.32, 32.49], [3.64, 2.17, 31.07], [1.94, 1.28, 29.7], [4.48, 0.43, 29.74], [2.92, 8.02, 28.18], [4.4, 0.6, 26.94], [1.89, 1.33, 27.04], [3.3, 2.37, 25.41], [3.2, 0.34, 24.55], [3.64, 6.46, 46.44], [4.48, 4.74, 45.35], [6.2, 5.57, 44.01], [3.64, 6.42, 43.77], [5.35, 7.28, 42.47], [3.64, 6.43, 41.04], [6.2, 5.58, 41.04], [4.49, 4.72, 39.61], [6.2, 5.58, 38.19], [3.64, 6.43, 38.19], [5.35, 7.28, 36.76], [3.64, 6.43, 35.34], [6.2, 5.58, 35.34], [4.49, 4.72, 33.92], [6.2, 5.58, 32.49], [3.64, 6.43, 32.49], [5.35, 7.28, 31.07], [3.66, 6.36, 29.58], [6.19, 5.6, 29.67], [4.49, 4.72, 28.11], [6.42, 5.42, 26.92], [3.86, 6.41, 26.51], [6.28, 6.26, 24.89], [4.73, 4.31, 24.62], [0.23, 4.75, 46.44], [1.08, 3.04, 45.35], [2.79, 3.87, 44.01], [0.23, 4.72, 43.77], [1.94, 5.57, 42.47], [0.23, 4.72, 41.04], [2.79, 3.87, 41.04], [1.09, 3.02, 39.61], [2.79, 3.87, 38.19], [0.23, 4.72, 38.19], [1.94, 5.58, 36.76], [0.23, 4.72, 35.34], [2.79, 3.87, 35.34], [1.09, 3.02, 33.92], [2.79, 3.87, 32.49], [0.23, 4.72, 32.49], [1.94, 5.58, 31.07], [0.21, 4.76, 29.59], [2.8, 3.89, 29.7], [1.06, 3.05, 28.33], [2.57, 4.0, 26.94], [7.9, 4.45, 24.86], [2.54, 6.29, 24.8], [2.24, 3.95, 24.18]], "largest_force_eV_per_A": 0.064}, "notes_on_the_results": {"warnings": ["HgF₂'s bare levels, and so the dipole, are those of its partly filled plane, and may be far from a real surface's. So may the line-up, where the crystals hardly bond.", "In r²SCAN's narrower gaps the two crystals' bands overlap, so charge that passes between them may make the offsets too small.", "The joined cell has rearranged, moving an atom of F in HgF₂ by 2.1 Å, and another search could end elsewhere.", "The crystals have begun to react or mix, and the values include that. These atoms have lost at least half of their shortest bonds to their own crystal, and are bonded to the other: 1 F of HgF₂ (from Hg to Sr)."]}, "run_times": ["structure search with the learned potential PET-MAD and D3 (168 atoms): 636 s on 16 vCPUs (AMD EPYC).", "r²SCAN+rVV10 potentials and edges of a bulk crystal in our DFT code, 2 runs (2 to 3 atoms): 4 to 5 s each on 16 vCPUs (AMD EPYC).", "HSE06 band edges of a bulk crystal in our DFT code, 2 runs (2 to 3 atoms): 4 to 7 s each on 16 vCPUs (AMD EPYC).", "r²SCAN+rVV10 relaxation of a slab in our DFT code, 3 runs (48 to 168 atoms): 52 to 766 s each on 16 vCPUs (Intel Xeon).", "r²SCAN+rVV10 single point of a slab in our DFT code (168 atoms): 249 s on 60 vCPUs (Intel Xeon).", "r²SCAN+rVV10 single point of a slab in our DFT code, 2 runs (48 to 120 atoms): 49 to 171 s each on 16 vCPUs (Intel Xeon)."]}